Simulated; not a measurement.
{"series": "Pairs of Ti on a site of Si with a defect on a site of C in 4H-SiC, at the charge +1", "what_changes": "the partner", "about": "These values are gathered from the members' own records, and the series may have further members that aren't given here. A pair of members is compared in the methods that have both. The methods disagree on it if two put it in opposite orders, each by more than any stated margin, and it's otherwise too close to tell if one is within that margin. Signs are counted likewise. A percentage is null where the mean size is within the margin. Agreement between methods doesn't show that they're right.", "quantities": [{"quantity": "the relaxation volume with the Fermi level tied to the conduction band's edge, in Å³", "methods_and_checks": ["Plane-wave PAW DFT, from supercells' stresses, with each method on its own lattice. Against measurements, and as a share of their mean size, HSE06 missed the volumes of 12 dopants in Si, Ge, GaAs and diamond by 20% on average, the pressure shifts of 16 levels in Si, Ge, GaAs and InP by 19%, and the traceless dipoles of 6 defects in Si and diamond by 26%, with every clear sign right. Most of those levels' shifts are largely the band's own. No other host was checked, and so no oxide or nitride."], "members": [{"member": "Cl on a site of C", "HSE06": 16.9, "DD-r²SCAN": 17.2, "r²SCAN": 17.1}, {"member": "F on a site of C", "HSE06": 7.6, "DD-r²SCAN": 7.7, "r²SCAN": 7.9}, {"member": "N on a site of C", "HSE06": 2.5, "DD-r²SCAN": 2.7, "r²SCAN": 2.7}, {"member": "O on a site of C", "HSE06": 4.3, "DD-r²SCAN": 4.3, "r²SCAN": 4.2}, {"member": "P on a site of C", "HSE06": 15.4, "DD-r²SCAN": 15.7, "r²SCAN": 15.9}, {"member": "S on a site of C", "HSE06": 14.9, "DD-r²SCAN": 15.2, "r²SCAN": 15.1}, {"member": "Si on a site of C", "HSE06": 18.1, "DD-r²SCAN": 18.5, "r²SCAN": 18.7}, {"member": "a vacancy of C", "HSE06": 1.2, "DD-r²SCAN": 1.5, "r²SCAN": 1.5}], "agreement": {"margin": 0.7, "all methods": {"on_each_member's_sign": {"agree": 8, "disagree": 0}, "on_each_pair's_order": {"agree": 27, "disagree": 0, "too_close_to_tell": 1}}, "DD-r²SCAN against HSE06": {"on_each_member's_sign": {"agree": 8, "disagree": 0}, "on_each_pair's_order": {"agree": 27, "disagree": 0, "too_close_to_tell": 1}, "mean_difference": 0.237, "mean_absolute_difference_as_percent_of_the_mean_size": 2.3, "mean_absolute_difference_in_changes_between_members_as_percent_of_their_mean_size": 1.8}, "r²SCAN against HSE06": {"on_each_member's_sign": {"agree": 8, "disagree": 0}, "on_each_pair's_order": {"agree": 27, "disagree": 0, "too_close_to_tell": 1}, "mean_difference": 0.275, "mean_absolute_difference_as_percent_of_the_mean_size": 3.0, "mean_absolute_difference_in_changes_between_members_as_percent_of_their_mean_size": 2.9}}}]}